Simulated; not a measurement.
{"material": "P6/mmm YB₂(11-20) on I-42m Cu₂CdGeSe₄(001)", "family": "metals on semiconductors and insulators", "design": {"substrate": "Cu2CdGeSe4", "film": "YB2", "fit": 1}, "method": "One abrupt interface between two stoichiometric slabs in vacuum, at 0 K, with the film strained to the substrate. Indices are on the axes of each space group's standard setting. Each crystal was relaxed beforehand in r²SCAN+rVV10 in VASP. The learned potential PET-MAD ranked its faces and endings, and with D3 chose the arrangement, and but for magnetic metals and some other magnets set the film's thinning and inner displacements and each slab's far face, which DFT holds as they are. r²SCAN+rVV10 in our DFT code (PAW, 480 eV, dipole correction) relaxed up to 6 Å on each side of the interface, and the same atoms of each slab alone, for up to three pairs of endings. The values are those of the pair with the highest work of separation less the cost of its two cuts, which is the potential's less what the bare slabs gain in DFT. Band edges are those of the unstrained bulk crystals in HSE06, plus any spin–orbit shift from r²SCAN in VASP, lined up by the atoms' potentials in each slab's middle, and followed to the interface along any field there.", "check_against_measurements": {"summary": "The barriers were compared with published measurements on 249 pairs, whatever face was measured and with a pair's two barriers related by its measured gap, and were 0.45 eV off for electrons and 0.53 for holes (root mean square), with the largest misses on wide gaps. Their differences between two substrates under one metal beat predicting none, though for electrons only narrowly without the gaps of over 5 eV, but those between two metals on one substrate didn't: they were 0.44 eV off against 0.38, though 70% of those measured at 0.2 eV or more had the right sign. The works were compared with those of 62 pairs, mostly from liquid drops on ceramics or glass and then raised by 28% (the median by which the solid metals' calculated surface energies exceed their liquids' measured surface tensions), and were 0.76 J/m² too high on average, most of all on nitrides, SiC and diamond, and their differences were worse than predicting none (1.04 against 0.54 J/m²). The dipole is unchecked. Where two metals' barriers were calculated to differ by 0.65 eV or more, the measured difference was typically a third of that, so a ranking of metals is the calculation's, and may not hold in real contacts. The 25 electron barriers that were calculated at 0.6 eV or less, with 1.5 eV or more for holes, were 0.5 eV too low on average. About a fifth of the library was added after this comparison: most of its magnets, ordered alloys and semimetals, every crystal of over 24 atoms, and those with Pr, Nd or a noble gas. Eleven electron barriers with those metals, seven of them Cr's, were then 0.77 eV off, or 0.43 without Cr on BN, which was 2.2 eV too low. Three more were stopped unfinished.", "properties": {"electron barrier": {"bar": "missed, with an error in a change of substrate of 0.63 eV, against a bar of 0.40 and 1.31 for predicting no change", "least_change_taken_as_resolved": "0.65 eV"}, "hole barrier": {"bar": "missed, with an error in a change of substrate of 0.80 eV, against a bar of 0.40 and 1.71 for predicting no change", "least_change_taken_as_resolved": "0.8 eV"}}, "failed": {"a barrier's change between two metals on one substrate": "an error of 0.44 eV, against a bar of 0.40 and 0.38 for predicting no change", "work of separation": "an error in a change of 1.04 J/m², against a bar of 0.45 and 0.54 for predicting no change"}}, "warnings": ["Nothing tests whether the two crystals would react, or whether this interface could be grown. Other faces, endings or oxygen contents can give very different values."], "caution": "Some of these results are doubtful; see the notes after them.", "substrate": {"formula": "Cu2CdGeSe4", "space_group": "I-42m", "lattice_lengths_A": [5.754, 5.754, 11.037], "face": "(001)", "cells_in_the_ending": 1, "outer_planes_before_relaxing": "Cu, Se₂ at 1.3 Å, CdGe at 2.8 Å", "hse06_gap_eV": 0.83, "r2scan_rvv10_gap_without_spin_orbit_coupling_eV": 0.17, "spin_orbit_coupling_included": true, "bare_ionisation_energy_eV": 5.3, "bare_electron_affinity_eV": 4.47}, "film": {"formula": "YB2", "space_group": "P6/mmm", "lattice_lengths_A": [3.296, 3.296, 3.86], "face": "(11-20)", "cells_in_the_ending": 1, "outer_planes_before_relaxing": "YB₂, YB₂ at 1.6 Å", "note": "The lattice lengths are the unstrained crystal's, and the bare levels the strained film's.", "bare_work_function_eV": 3.05}, "fit": "3 cells of YB₂(11-20) on 2 of Cu₂CdGeSe₄(001), with [1-100] along [100], in 66.2 Å² and 127 atoms; the film is strained by +0.8% and −0.6% in the plane and +0.1% along its normal", "values": {"electron_barrier_eV": 0.1, "hole_barrier_eV": 0.73, "work_of_separation_J_per_m2": 2.01, "shortest_distance_across_A": 2.02, "interface_dipole_eV": -1.53}, "standard_errors": {"electron_barrier_eV": 0.2, "hole_barrier_eV": 0.2, "interface_dipole_eV": 0.2}, "definitions": {"electron_barrier_eV": "The substrate's conduction edge less the Fermi level.", "hole_barrier_eV": "The Fermi level less the substrate's valence edge.", "work_of_separation_J_per_m2": "The energy to part the interface into two relaxed slabs, with the film still strained.", "shortest_distance_across_A": "The shortest distance between an atom of the substrate and one of the film.", "interface_dipole_eV": "How far joining raises the film's levels against the substrate's, from where a common vacuum level puts them.", "standard_errors": "Rough allowances for tied endings, a field in a slab, charge in r²SCAN's bands or a semimetal's gap on the k-mesh. They aren't statistical, and leave out the method's own error."}, "search": ["the learned potential PET-MAD, with D3's dispersion, relaxed 32 placings, and has a work of separation of 2.05 J/m² for this one", "Cu₂CdGeSe₄ ends, before relaxing and in one cell of its face, in Cu, Se₂ at 1.3 Å, CdGe at 2.8 Å", "YB₂ ends, before relaxing and in one cell of its face, in YB₂, YB₂ at 1.6 Å"], "other_endings": [], "bonding": "shortest distance across 2.02 Å (B–Cu, the film's atom first); contacts within 1.17 times their covalent radii and 0.7 Å of both atoms' shortest: B–Cu 9.1 per nm² at 2.02–2.45 Å, B–Se 1.5 per nm² at 2.13 Å, Y–Cu 3.0 per nm² at 2.74–2.91 Å, Y–Se 9.1 per nm² at 2.75–3.50 Å", "structure": {"cell_A": [[5.754, 0.0, 0.0], [0.0, 11.508, 0.0], [0.0, 0.0, 46.08]], "symbols": "Cu Se Se Cd Ge Se Se Cu Cu Se Se Cd Ge Se Se Cu Cu Se Se Cd Ge Se Se Cu Cu Se Se Cd Ge Se Se Cu Cu Se Se Cd Ge Se Se Cu Cu Se Se Cd Ge Se Se Cu Cu Se Se Cd Ge Se Se Cu Cu Se Se Cd Ge Se Se Cu Y B B Y B B Y B B Y B B Y B B Y B B Y B B Y B B Y B B Y B B Y B B Y B B Y B B Y B B Y B B Y B B Y B B Y B B Y B B Y B B Y B B", "substrate_atoms": 64, "positions_from_the_learned_potential_A": [[2.88, 0.01, 6.9], [1.17, 4.33, 6.95], [4.6, 1.44, 6.96], [2.87, 2.88, 8.41], [5.75, 11.51, 8.48], [4.41, 4.42, 9.97], [1.34, 1.33, 9.97], [5.75, 2.88, 11.22], [2.88, 5.75, 11.22], [4.2, 1.55, 12.48], [1.55, 4.2, 12.48], [0.0, 0.0, 13.98], [2.88, 2.88, 13.98], [1.55, 1.55, 15.48], [4.2, 4.2, 15.48], [2.88, 0.0, 16.74], [0.0, 2.88, 16.74], [1.33, 4.43, 18.0], [4.43, 1.33, 18.0], [2.88, 2.88, 19.5], [0.0, 0.0, 19.5], [4.43, 4.43, 20.99], [1.33, 1.33, 20.99], [0.04, 2.91, 22.27], [2.86, 5.73, 22.24], [4.2, 1.54, 23.46], [1.47, 4.33, 23.6], [5.69, 11.33, 24.85], [2.9, 2.94, 24.89], [1.59, 1.52, 26.29], [4.28, 4.11, 26.56], [0.32, 2.93, 27.69], [2.88, 5.77, 6.9], [1.17, 10.08, 6.95], [4.6, 7.19, 6.96], [2.87, 8.63, 8.41], [5.75, 5.75, 8.48], [4.41, 10.18, 9.97], [1.34, 7.08, 9.97], [5.75, 8.63, 11.22], [2.88, 11.51, 11.22], [4.2, 7.3, 12.48], [1.55, 9.96, 12.48], [0.0, 5.75, 13.98], [2.88, 8.63, 13.98], [1.55, 7.3, 15.48], [4.2, 9.96, 15.48], [2.88, 5.75, 16.74], [0.0, 8.63, 16.74], [1.33, 10.18, 18.0], [4.43, 7.08, 18.0], [2.88, 8.63, 19.5], [0.0, 5.75, 19.5], [4.43, 10.18, 20.99], [1.33, 7.08, 20.99], [5.63, 8.51, 22.24], [2.82, 11.45, 22.26], [4.22, 7.18, 23.62], [1.52, 9.82, 23.45], [0.17, 6.03, 25.29], [3.33, 9.05, 24.93], [1.84, 7.7, 26.7], [4.51, 11.01, 27.3], [0.27, 9.1, 28.16], [3.12, 9.35, 39.18], [1.07, 11.27, 38.75], [5.15, 11.26, 38.76], [0.24, 9.35, 37.3], [4.04, 11.26, 37.39], [2.19, 11.26, 37.4], [3.11, 9.35, 35.73], [1.19, 11.26, 35.66], [5.03, 11.26, 35.66], [0.23, 9.35, 34.05], [4.07, 11.26, 34.05], [2.15, 11.26, 34.05], [3.11, 9.35, 32.38], [1.21, 11.29, 32.46], [5.03, 11.29, 32.41], [0.22, 9.35, 30.92], [4.09, 11.25, 30.69], [2.24, 11.25, 30.68], [3.09, 9.28, 28.9], [1.16, 11.12, 29.38], [5.23, 11.17, 29.27], [3.12, 1.68, 39.18], [1.07, 3.6, 38.75], [5.15, 3.59, 38.76], [0.24, 1.67, 37.3], [4.04, 3.59, 37.39], [2.19, 3.59, 37.4], [3.11, 1.67, 35.73], [1.19, 3.59, 35.66], [5.03, 3.59, 35.66], [0.23, 1.67, 34.05], [4.07, 3.59, 34.05], [2.15, 3.59, 34.05], [3.13, 1.68, 32.35], [1.2, 3.59, 32.42], [5.05, 3.59, 32.41], [0.27, 1.64, 30.74], [4.05, 3.6, 30.65], [2.21, 3.6, 30.68], [3.09, 1.66, 28.75], [1.12, 3.64, 29.38], [5.2, 3.6, 29.39], [3.12, 5.51, 39.18], [1.07, 7.43, 38.75], [5.15, 7.43, 38.76], [0.24, 5.51, 37.3], [4.04, 7.43, 37.39], [2.19, 7.43, 37.4], [3.11, 5.51, 35.73], [1.19, 7.43, 35.66], [5.03, 7.43, 35.66], [0.23, 5.51, 34.05], [4.07, 7.43, 34.05], [2.15, 7.43, 34.05], [3.1, 5.5, 32.36], [1.19, 7.41, 32.44], [5.0, 7.41, 32.45], [0.2, 5.54, 30.77], [4.0, 7.43, 30.72], [2.15, 7.43, 30.7], [3.04, 5.58, 28.76], [0.97, 7.5, 29.42], [5.08, 7.51, 29.35]], "relaxed_positions_A": [[2.88, 0.01, 6.9], [1.17, 4.33, 6.95], [4.6, 1.44, 6.96], [2.87, 2.88, 8.41], [5.75, 11.51, 8.48], [4.41, 4.42, 9.97], [1.34, 1.33, 9.97], [5.75, 2.88, 11.22], [2.88, 5.75, 11.22], [4.2, 1.55, 12.48], [1.55, 4.2, 12.48], [0.0, 0.0, 13.98], [2.88, 2.88, 13.98], [1.55, 1.55, 15.48], [4.2, 4.2, 15.48], [2.88, 0.0, 16.74], [0.0, 2.88, 16.74], [1.33, 4.43, 18.0], [4.43, 1.33, 18.0], [2.88, 2.88, 19.5], [0.0, 0.0, 19.5], [4.43, 4.43, 20.99], [1.33, 1.33, 20.99], [0.03, 2.91, 22.26], [2.85, 5.73, 22.24], [4.2, 1.54, 23.45], [1.47, 4.33, 23.58], [5.7, 11.36, 24.88], [2.89, 2.93, 24.89], [1.61, 1.52, 26.3], [4.26, 4.12, 26.54], [0.28, 2.94, 27.65], [2.88, 5.77, 6.9], [1.17, 10.08, 6.95], [4.6, 7.19, 6.96], [2.87, 8.63, 8.41], [5.75, 5.75, 8.48], [4.41, 10.18, 9.97], [1.34, 7.08, 9.97], [5.75, 8.63, 11.22], [2.88, 11.51, 11.22], [4.2, 7.3, 12.48], [1.55, 9.96, 12.48], [0.0, 5.75, 13.98], [2.88, 8.63, 13.98], [1.55, 7.3, 15.48], [4.2, 9.96, 15.48], [2.88, 5.75, 16.74], [0.0, 8.63, 16.74], [1.33, 10.18, 18.0], [4.43, 7.08, 18.0], [2.88, 8.63, 19.5], [0.0, 5.75, 19.5], [4.43, 10.18, 20.99], [1.33, 7.08, 20.99], [5.65, 8.52, 22.26], [2.82, 11.44, 22.27], [4.21, 7.18, 23.6], [1.52, 9.83, 23.48], [0.2, 6.06, 25.25], [3.34, 9.04, 24.96], [1.84, 7.71, 26.7], [4.48, 10.99, 27.29], [0.27, 9.19, 28.16], [3.12, 9.35, 39.16], [1.08, 11.27, 38.73], [5.16, 11.27, 38.73], [0.24, 9.35, 37.28], [4.04, 11.26, 37.37], [2.19, 11.26, 37.37], [3.12, 9.35, 35.71], [1.2, 11.26, 35.64], [5.03, 11.26, 35.64], [0.24, 9.35, 34.02], [4.08, 11.26, 34.02], [2.15, 11.26, 34.02], [3.11, 9.35, 32.37], [1.22, 11.29, 32.43], [5.03, 11.28, 32.4], [0.23, 9.35, 30.9], [4.07, 11.25, 30.68], [2.22, 11.25, 30.69], [3.08, 9.27, 28.92], [1.15, 11.12, 29.36], [5.19, 11.2, 29.28], [3.12, 1.68, 39.16], [1.08, 3.6, 38.73], [5.16, 3.59, 38.73], [0.24, 1.67, 37.28], [4.04, 3.59, 37.37], [2.19, 3.59, 37.37], [3.12, 1.68, 35.71], [1.2, 3.59, 35.64], [5.03, 3.59, 35.64], [0.24, 1.67, 34.02], [4.08, 3.59, 34.02], [2.15, 3.59, 34.02], [3.13, 1.68, 32.33], [1.2, 3.59, 32.41], [5.05, 3.59, 32.39], [0.27, 1.63, 30.74], [4.04, 3.61, 30.66], [2.21, 3.6, 30.68], [3.12, 1.68, 28.77], [1.12, 3.61, 29.37], [5.2, 3.58, 29.4], [3.12, 5.51, 39.16], [1.08, 7.43, 38.73], [5.16, 7.43, 38.73], [0.24, 5.51, 37.28], [4.04, 7.43, 37.37], [2.19, 7.43, 37.37], [3.12, 5.51, 35.71], [1.2, 7.43, 35.64], [5.03, 7.43, 35.64], [0.24, 5.51, 34.02], [4.08, 7.43, 34.02], [2.15, 7.43, 34.02], [3.11, 5.5, 32.34], [1.19, 7.41, 32.42], [5.01, 7.41, 32.43], [0.21, 5.53, 30.76], [4.02, 7.42, 30.71], [2.17, 7.43, 30.7], [3.05, 5.58, 28.8], [0.99, 7.51, 29.42], [5.1, 7.52, 29.35]], "largest_force_eV_per_A": 0.016}, "notes_on_the_results": {"known_limit": "An outer plane is only partly filled on Cu₂CdGeSe₄(001) (which keeps Cu of a plane of Cu₂). Such a face's bare levels may be far from a real surface's, and so may the line-up where the crystals hardly bond. Against measurements of liquid metals on crystals with a gap, this method's works of separation did worse than predicting no change. They are those of ideal, clean faces, and can be many times the measured ones, above all on diamond, SiC and nitrides. Our DFT code often warns that a k-mesh, which is shifted off Γ, lacks the crystal's symmetry. For 107 bulk crystals with that warning, the HSE06 gaps were within 0.1 eV of VASP's. Its effect on the slabs is untested. ", "warnings": ["The Fermi level has reached r²SCAN's own conduction band, whose carriers hold it back, so the barriers are less sure. The edges are read just behind the relaxed atoms.", "The joined cell has rearranged, moving an atom of Se in Cu₂CdGeSe₄ by 1.3 Å, and another search could end elsewhere."]}, "run_times": ["structure search with the learned potential PET-MAD and D3 (127 atoms): 187 s on 16 vCPUs (Intel Xeon).", "r²SCAN+rVV10 potentials and edges of a bulk crystal in our DFT code (8 atoms): 15 s on 16 vCPUs (AMD EPYC).", "HSE06 band edges of a bulk crystal in our DFT code (8 atoms): 19 s on 16 vCPUs (AMD EPYC).", "r²SCAN+rVV10 relaxation of a slab in our DFT code, 3 runs (63 to 127 atoms): 63 to 616 s each on 16 vCPUs (Intel Xeon).", "r²SCAN+rVV10 single point of a slab in our DFT code, 3 runs (63 to 127 atoms): 74 to 537 s each on 16 vCPUs (AMD EPYC, Intel Xeon)."]}